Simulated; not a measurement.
{"formula": "TlZnBe3F9", "space_group": "P-6c2", "property": "effective masses", "method": {"name": "r²SCAN without spin–orbit coupling or phonons, as the bare bands' conductivity masses, averaged over each edge's carriers at 300 K", "program": "The DFT code and BoltzTraP2 26.3.1"}, "notes": ["A carrier's mass is the harmonic mean over directions.", "The distance to the next band is the least at one k-point, among the states within 0.1 eV of the edge.", "Spin–orbit coupling on its heavy atoms can change the masses markedly.", "The remaining notes are on the crystal's structure and ground state.", "Without spin–orbit coupling, the gap in r²SCAN of a halide of Tl or Pb is typically about 10% too narrow.", "With spin–orbit coupling a gap in r²SCAN is usually too narrow, so it needn't be nearer the real one than the gap without."], "caution": "Some of these results are doubtful; see the notes after them.", "structure": {"cell": {"a": 6.674, "c": 9.661}, "sites": [["Tl", "2a", 0, 0, 0], ["Zn", "2c", "1/3", "2/3", 0], ["Be", "6k", 0.4549, 0.057, 0.25], ["F", "6k", 0.4259, 0.2782, 0.25], ["F", "12l", 0.0818, 0.4203, 0.119]], "relaxed_in": "r²SCAN", "starting_structure": "a guess, made by putting other elements into another crystal's structure, and relaxing or resizing it with learned potentials"}, "values": {"electron_mass_mₑ": 0.96, "electron_masses_by_direction_mₑ": {"in the ab plane": 1.9, "along c": 0.49}, "electron_density_of_states_mass_mₑ": 1.1, "effective_density_of_conduction_states_at_300_K_per_cm3": 3.1e+19, "conduction_bottom_at": "Γ", "distance_to_the_next_conduction_band_eV": 1.12, "hole_mass_mₑ": 7.6, "hole_masses_by_direction_mₑ": {"in the ab plane": 17, "along c": 3.6}, "hole_density_of_states_mass_mₑ": 11, "effective_density_of_valence_states_at_300_K_per_cm3": 8.7e+20, "valence_top_at": "K", "distance_to_the_next_valence_band_eV": 0.0}, "ground_state": {"method": "r²SCAN", "program": "dft", "energy_above_hull_meV_per_atom": 0, "magnetic_order": "none"}, "notes_on_the_results": {"on_the_method": {"known_error": "We have no test on bands as narrow as its holes', whose masses depend strongly on the functional, and whose real carriers often hop as small polarons."}}, "run_times": {"this_property": ["r²SCAN single point with band energies, 5 runs (28 atoms, 48 k-points): from 13 s (bands at 21 k-points) to 76 s (bands at 320 k-points) on 16 vCPUs (Intel Xeon), summing to 3.5 min.", "BoltzTraP2, band interpolation and Boltzmann transport (28 atoms, 3 bands, 274 irreducible k-points): 4 s on 4 vCPUs (AMD EPYC).", "Together these used 56 vCPU-minutes."]}}